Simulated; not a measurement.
{"formula": "Ca2GdSbO6", "space_group": "Pc", "property": "band gap", "method": {"name": "HSE06, without phonons or spin–orbit coupling, but for the values that name the coupling", "program": "dft", "known_error": "In our tests on crystals other than halides to which it gave 4 to 6 eV, HSE06 missed 14 measured band gaps by 0.4 eV on average, nearly always too narrow, and 28 edges of absorption by as much, either way."}, "notes": ["The least direct gap is taken within one spin.", "That is with the moments along c, and is only an estimate, since a magnet's band edges may be other states in the two methods.", "Coordinates of k are in the reciprocal axes of the conventional cell.", "The remaining notes are on the crystal's structure and ground state.", "r²SCAN can choose the wrong magnetic order, or give one to a crystal that really has none."], "caution": "The crystal's structure or ground state is in some doubt; see the notes after the results.", "structure": {"cell": {"a": 5.568, "b": 5.854, "c": 9.786, "beta": 124.31}, "sites": [["Ca", "2a", 0, 0.1971, 0], ["Ca", "2a", 0.2308, 0.2448, 0.7473], ["Gd", "2a", 0.456, 0.3124, 0.4918], ["Sb", "2a", 0.7317, 0.2469, 0.2474], ["O", "2a", 0.0832, 0.0746, 0.3067], ["O", "2a", 0.3923, 0.4308, 0.1951], ["O", "2a", 0.4976, 0.0413, 0.674], ["O", "2a", 0.6207, 0.3114, 0.0187], ["O", "2a", 0.8273, 0.1899, 0.4752], ["O", "2a", 0.9871, 0.4754, 0.8236]], "relaxed_in": "r²SCAN", "starting_structure": "a guess, made by putting other elements into another crystal's structure, and relaxing or resizing it with learned potentials"}, "values": {"band_gap_eV": 5.71, "gap_type": "indirect", "valence_top_at": "zone-boundary point k = (0.5, 0, 0)", "conduction_bottom_at": "Γ", "least_direct_gap_eV": 5.93, "least_direct_gap_at": "Γ", "band_gap_with_spin_orbit_eV": 5.71}, "measured": ["Measured on Ca2GdSbO6 (monoclinic double perovskite, P21/c): optical gap 4.7 eV (powder, diffuse reflectance)."], "ground_state": {"method": "r²SCAN", "program": "dft", "energy_above_hull_meV_per_atom": 0, "band_gap_eV": 4.54, "band_gap_with_spin_orbit_eV": 4.54, "magnetic_order": "ferromagnetic", "kind_of_order_is_decided_in_this_method": false}, "notes_on_the_results": {"notes": ["Both edges belong to the majority spin.", "Spin–orbit coupling doesn't change the gap in r²SCAN on this structure, and so is taken not to change HSE06's.", "The remaining notes are on the crystal's structure and ground state.", "The magnetic order is undecided, since the lowest states are too close to rank with confidence.", "The gap depends on the order: in r²SCAN and on the same k-points, another state, with opposed spins and no net moment, has a gap that is 0.06 eV wider."]}, "run_times": {"this_property": ["HSE06 single point with band energies (20 atoms, 24 k-points, bands at 8 k-points, spin-polarised): 2.3 min on 16 vCPUs (Intel Xeon)."]}}